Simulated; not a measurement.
{"material": "Fd-3m Fe₃O₄(100) on Fm-3m MgSe(100)", "family": "metals on semiconductors and insulators", "design": {"substrate": "MgSe", "film": "Fe3O4", "fit": 1}, "method": "One abrupt interface between two stoichiometric slabs in vacuum, at 0 K, with the film strained to the substrate. Indices are on the axes of each space group's standard setting. Each crystal was relaxed beforehand in r²SCAN+rVV10 in VASP. The learned potential PET-MAD ranked its faces and endings, and with D3 chose the arrangement, and but for magnetic metals and some other magnets set the film's thinning and inner displacements and each slab's far face, which DFT holds as they are. r²SCAN+rVV10 in our DFT code (PAW, 480 eV, dipole correction) relaxed up to 6 Å on each side of the interface, and the same atoms of each slab alone, for up to three pairs of endings. The values are those of the pair with the highest work of separation less the cost of its two cuts, which is the potential's less what the bare slabs gain in DFT. Band edges are those of the unstrained bulk crystals in HSE06, plus any spin–orbit shift from r²SCAN in VASP, lined up by the atoms' potentials in each slab's middle, and followed to the interface along any field there.", "check_against_measurements": {"summary": "The barriers were compared with published measurements on 249 pairs, whatever face was measured and with a pair's two barriers related by its measured gap, and were 0.45 eV off for electrons and 0.53 for holes (root mean square), with the largest misses on wide gaps. Their differences between two substrates under one metal beat predicting none, though for electrons only narrowly without the gaps of over 5 eV, but those between two metals on one substrate didn't: they were 0.44 eV off against 0.38, though 70% of those measured at 0.2 eV or more had the right sign. The works were compared with those of 62 pairs, mostly from liquid drops on ceramics or glass and then raised by 28% (the median by which the solid metals' calculated surface energies exceed their liquids' measured surface tensions), and were 0.76 J/m² too high on average, most of all on nitrides, SiC and diamond, and their differences were worse than predicting none (1.04 against 0.54 J/m²). The dipole is unchecked. Where two metals' barriers were calculated to differ by 0.65 eV or more, the measured difference was typically a third of that, so a ranking of metals is the calculation's, and may not hold in real contacts. The 25 electron barriers that were calculated at 0.6 eV or less, with 1.5 eV or more for holes, were 0.5 eV too low on average. About a fifth of the library was added after this comparison: most of its magnets, ordered alloys and semimetals, every crystal of over 24 atoms, and those with Pr, Nd or a noble gas. Eleven electron barriers with those metals, seven of them Cr's, were then 0.77 eV off, or 0.43 without Cr on BN, which was 2.2 eV too low. Three more were stopped unfinished.", "properties": {"electron barrier": {"bar": "missed, with an error in a change of substrate of 0.63 eV, against a bar of 0.40 and 1.31 for predicting no change", "least_change_taken_as_resolved": "0.65 eV"}, "hole barrier": {"bar": "missed, with an error in a change of substrate of 0.80 eV, against a bar of 0.40 and 1.71 for predicting no change", "least_change_taken_as_resolved": "0.8 eV"}}, "failed": {"a barrier's change between two metals on one substrate": "an error of 0.44 eV, against a bar of 0.40 and 0.38 for predicting no change", "work of separation": "an error in a change of 1.04 J/m², against a bar of 0.45 and 0.54 for predicting no change"}}, "known_limit": "Against measurements of liquid metals on crystals with a gap, this method's works of separation did worse than predicting no change. They are those of ideal, clean faces, and can be many times the measured ones, above all on diamond, SiC and nitrides. Our DFT code often warns that a k-mesh, which is shifted off Γ, lacks the crystal's symmetry. For 107 bulk crystals with that warning, the HSE06 gaps were within 0.1 eV of VASP's. Its effect on the slabs is untested.", "warnings": ["r²SCAN often makes a magnetic metal's moments too large, as it may Fe₃O₄'s.", "Nothing tests how far the two crystals would react in time, or whether this interface could be grown. Other faces, endings or oxygen contents can give very different values."], "substrate": {"formula": "MgSe", "space_group": "Fm-3m", "lattice_lengths_A": [5.451, 5.451, 5.451], "face": "(100)", "cells_in_the_ending": 1, "outer_planes_before_relaxing": "MgSe, MgSe at 2.7 Å", "on_the_relaxed_bare_face": "each element's outermost atom lies at a depth of 0.0 Å for Se and 0.2 Å for Mg", "hse06_gap_eV": 2.54, "r2scan_rvv10_gap_without_spin_orbit_coupling_eV": 2.47, "spin_orbit_coupling_included": true, "bare_ionisation_energy_eV": 5.5, "bare_electron_affinity_eV": 2.96}, "film": {"formula": "Fe3O4", "space_group": "Fd-3m", "lattice_lengths_A": [8.33, 8.33, 8.33], "face": "(100)", "cells_in_the_ending": 1, "outer_planes_before_relaxing": "Fe, Fe₂O₄ at 1.0 Å, Fe at 2.1 Å", "on_the_relaxed_bare_face": "each element's outermost atom lies at a depth of 0.0 Å for Fe and 0.1 Å for O", "note": "The lattice lengths are the unstrained crystal's, and the bare levels the strained film's.", "bare_work_function_eV": 3.9}, "fit": "2 cells of Fe₃O₄(100) on 5 of MgSe(100), with [010] along [01-3], in 74.3 Å² and 154 atoms; the film is strained by +3.5% and +3.5% in the plane and −3.8% along its normal", "values": {"electron_barrier_eV": 1.04, "hole_barrier_eV": 1.49, "work_of_separation_J_per_m2": 0.61, "shortest_distance_across_A": 2.22, "interface_dipole_eV": -0.11}, "standard_errors": {}, "definitions": {"electron_barrier_eV": "The substrate's conduction edge less the Fermi level.", "hole_barrier_eV": "The Fermi level less the substrate's valence edge.", "work_of_separation_J_per_m2": "The energy to part the interface into two relaxed slabs, with the film still strained.", "shortest_distance_across_A": "The shortest distance between an atom of the substrate and one of the film.", "interface_dipole_eV": "How far joining raises the film's levels against the substrate's, from where a common vacuum level puts them."}, "search": ["the learned potential PET-MAD, with D3's dispersion, relaxed 32 placings of 2 pairs of endings, and has a work of separation of 1.45 J/m² for this one", "MgSe ends, before relaxing and in one cell of its face, in MgSe, MgSe at 2.7 Å", "Fe₃O₄ ends, before relaxing and in one cell of its face, in Fe, Fe₂O₄ at 1.0 Å, Fe at 2.1 Å", "the potential has no spin, and was given V in place of Fe", "in the search, magnetic Fe₃O₄ kept its bulk's structure throughout"], "other_endings": ["in the same DFT with Fe₃O₄ ending in Fe₂O₄, Fe at 1.1 Å, Fe₂O₄ at 2.1 Å, which ranks 0.08 J/m² behind: electron barrier 2.32 eV, hole barrier 0.22 eV, dipole −0.41 eV and work of separation 0.78 J/m², with a bare work function of 4.88 eV for Fe₃O₄ and O–Mg nearest across (its joined cell's furthest atom, of Mg, moved 1.27 Å; less sure, for charge in r²SCAN's own bands, a rearranged joined cell and an unsettled relaxation)"], "bonding": "shortest distance across 2.22 Å (O–Mg, the film's atom first); contacts within 1.17 times their covalent radii and 0.7 Å of both atoms' shortest: O–Mg 1.3 per nm² at 2.22 Å, Fe–Se 5.4 per nm² at 2.65–2.90 Å, Fe–Mg 5.4 per nm² at 2.78–2.91 Å", "magnetism": ["bulk Fe₃O₄ is ferrimagnetic, with 3.8 µB on Fe (opposed) and 3.8 µB on Fe and 4.0 µB for each formula unit, which came lowest from 7 collinear starts in VASP's r²SCAN before it was relaxed, by 116 meV for each magnetic atom; longer and non-collinear orders weren't tried, and the real crystal's may differ", "in our DFT code's spheres, which differ from VASP's, its magnetic atoms nearest the interface have 2.8 to 3.6 µB on Fe, against 2.9 to 3.5 µB on Fe at the bare face; inside the slab they have 3.6 µB on Fe", "with spins started as in the bulk, the joined cell has 53.8 µB, and its parts 52.0"], "moments_of_the_structures_atoms_bohr_magnetons": [0.0, 0.0, 0.0, 0.0, 0.0, -0.0, -0.0, 0.0, 0.0, -0.0, -0.0, 0.0, 0.04, 0.01, 0.0, 0.0, 0.0, 0.0, 0.0, 0.0, 0.0, -0.0, 0.0, 0.0, -0.0, 0.0, 0.0, -0.03, 0.0, 0.0, 0.0, -0.0, 0.0, 0.0, 0.0, 0.0, 0.0, 0.0, 0.0, 0.0, 0.01, 0.03, 0.0, 0.0, 0.0, 0.0, 0.0, 0.0, 0.0, -0.0, -0.0, 0.0, -0.0, -0.01, 0.03, -0.04, 0.0, 0.0, 0.0, -0.0, 0.0, -0.0, -0.0, 0.0, 0.0, -0.0, 0.0, -0.0, 0.0, 0.01, 0.06, 0.06, 3.75, 3.75, 0.47, 0.47, -3.58, 0.14, 0.14, 3.68, 3.68, 0.13, 0.13, -3.56, 0.07, 0.07, 3.59, 3.6, 0.07, 0.08, -3.57, 0.05, 0.06, 3.57, 3.55, 0.06, 0.06, -3.56, 0.08, 0.09, 3.47, 3.48, 0.1, 0.11, -3.51, 0.15, 0.15, 3.58, 3.47, 0.04, 0.05, -2.83, 0.06, 0.06, 3.75, 3.75, 0.47, 0.47, -3.58, 0.13, 0.13, 3.68, 3.68, 0.13, 0.13, -3.56, 0.07, 0.07, 3.59, 3.61, 0.07, 0.07, -3.56, 0.05, 0.05, 3.6, 3.59, 0.08, 0.08, -3.56, 0.05, 0.04, 3.56, 3.53, 0.08, 0.09, -3.55, 0.07, 0.08, 3.47, 3.56, 0.04, 0.03, -3.0], "structure": {"cell_A": [[3.854, 7.709, 0.0], [-7.709, 3.854, 0.0], [0.0, 0.0, 43.2]], "symbols": "Mg Se Mg Se Mg Se Mg Se Mg Se Mg Se Mg Se Mg Se Mg Se Mg Se Mg Se Mg Se Mg Se Mg Se Mg Se Mg Se Mg Se Mg Se Mg Se Mg Se Mg Se Mg Se Mg Se Mg Se Mg Se Mg Se Mg Se Mg Se Mg Se Mg Se Mg Se Mg Se Mg Se Mg Se Mg Se O O Fe Fe O O Fe O O Fe Fe O O Fe O O Fe Fe O O Fe O O Fe Fe O O Fe O O Fe Fe O O Fe O O Fe Fe O O Fe O O Fe Fe O O Fe O O Fe Fe O O Fe O O Fe Fe O O Fe O O Fe Fe O O Fe O O Fe Fe O O Fe O O Fe Fe O O Fe", "substrate_atoms": 70, "positions_from_the_learned_potential_A": [[-3.85, 7.71, 7.13], [-1.92, 5.77, 6.92], [-1.93, 5.78, 9.66], [-3.86, 7.71, 9.76], [-3.85, 7.71, 12.45], [-1.93, 5.78, 12.45], [-1.93, 5.78, 15.18], [-3.85, 7.71, 15.18], [-3.85, 7.71, 17.9], [-1.93, 5.78, 17.9], [-1.89, 5.74, 20.6], [-3.84, 7.68, 20.57], [-4.07, 3.77, 23.44], [-1.84, 5.8, 23.44], [-3.85, 11.56, 7.13], [-1.92, 9.63, 6.92], [-1.93, 9.64, 9.66], [3.85, 7.71, 9.76], [-3.85, 11.56, 12.45], [-1.93, 9.64, 12.45], [-1.93, 9.64, 15.18], [-3.85, 11.56, 15.18], [-3.85, 11.56, 17.9], [-1.93, 9.64, 17.9], [-1.95, 9.64, 20.58], [-0.01, 0.03, 20.58], [-3.83, 7.56, 23.11], [-2.08, 9.61, 23.44], [0.01, 3.85, 7.13], [-5.78, 5.77, 6.92], [-5.78, 5.78, 9.66], [-0.0, 3.85, 9.76], [0.0, 3.85, 12.45], [-5.78, 5.78, 12.45], [-5.78, 5.78, 15.18], [0.0, 3.85, 15.18], [0.0, 3.85, 17.9], [-5.78, 5.78, 17.9], [-5.78, 5.79, 20.56], [0.03, 3.85, 20.75], [-0.01, 0.16, 23.12], [-5.77, 5.78, 23.48], [0.01, 7.71, 7.13], [1.93, 5.77, 6.92], [1.93, 5.78, 9.66], [-0.0, 7.71, 9.76], [0.0, 7.71, 12.45], [1.93, 5.78, 12.45], [1.93, 5.78, 15.18], [0.0, 7.71, 15.18], [0.0, 7.71, 17.9], [1.93, 5.78, 17.9], [1.95, 5.77, 20.58], [0.01, 7.71, 20.67], [0.25, 3.95, 23.51], [2.09, 5.81, 23.44], [-3.85, 3.85, 7.13], [-1.92, 1.92, 6.92], [-1.93, 1.93, 9.66], [-3.86, 3.85, 9.76], [-3.85, 3.85, 12.45], [-1.93, 1.93, 12.45], [-1.93, 1.93, 15.18], [-3.85, 3.85, 15.18], [-3.85, 3.85, 17.9], [-1.93, 1.93, 17.9], [-1.96, 1.98, 20.6], [-3.88, 3.86, 20.73], [-0.0, 7.71, 23.29], [-2.02, 1.9, 23.43], [-0.54, 4.32, 36.28], [-3.32, 3.39, 36.28], [-2.41, 5.3, 36.24], [-1.45, 2.41, 36.24], [1.5, 8.21, 36.21], [0.42, 1.42, 36.21], [-4.82, 2.89, 35.24], [-1.43, 2.35, 34.28], [-2.43, 5.35, 34.28], [-1.45, 7.22, 34.24], [-4.34, 6.26, 34.24], [-5.32, 4.39, 34.2], [-0.47, 9.1, 34.2], [-1.93, 3.85, 33.24], [1.39, 8.17, 32.27], [0.53, 1.46, 32.27], [-0.49, 9.15, 32.24], [-5.3, 4.33, 32.24], [-0.43, 4.35, 32.2], [-3.43, 3.35, 32.2], [-0.97, 0.96, 31.24], [-5.29, 4.28, 30.27], [-0.5, 9.21, 30.27], [-3.38, 3.37, 30.23], [-0.49, 4.33, 30.23], [-1.47, 2.46, 30.2], [-2.4, 5.24, 30.2], [-5.79, 5.78, 29.23], [-0.54, 4.32, 28.27], [-3.32, 3.39, 28.27], [-2.41, 5.3, 28.23], [-1.45, 2.41, 28.23], [1.5, 8.21, 28.19], [-1.5, 7.21, 28.19], [-4.82, 2.89, 27.23], [-1.43, 2.35, 26.27], [-2.43, 5.35, 26.27], [-1.45, 7.22, 26.23], [-4.34, 6.26, 26.23], [-5.32, 4.39, 26.19], [-0.47, 9.1, 26.19], [-1.93, 3.85, 25.23], [-2.47, 10.1, 36.28], [2.46, 5.32, 36.28], [3.37, 7.22, 36.24], [-3.38, 8.19, 36.24], [-4.29, 6.28, 36.21], [-1.5, 7.21, 36.21], [0.96, 4.82, 35.24], [-3.36, 8.13, 34.28], [3.35, 7.28, 34.28], [0.48, 1.44, 34.24], [1.44, 8.19, 34.24], [0.46, 6.32, 34.2], [1.46, 3.32, 34.2], [-3.86, 9.63, 33.24], [-4.4, 6.24, 32.27], [-1.4, 7.24, 32.27], [1.44, 3.37, 32.24], [0.48, 6.26, 32.24], [-2.36, 10.13, 32.2], [2.35, 5.28, 32.2], [-2.9, 6.74, 31.24], [0.5, 6.21, 30.27], [1.42, 3.42, 30.27], [2.4, 5.3, 30.23], [-2.41, 10.12, 30.23], [-3.4, 8.24, 30.2], [3.39, 7.17, 30.2], [-0.0, 7.71, 29.23], [-2.47, 10.1, 28.27], [2.46, 5.32, 28.27], [3.37, 7.22, 28.23], [-3.38, 8.19, 28.23], [-4.29, 6.28, 28.19], [0.42, 1.42, 28.19], [0.96, 4.82, 27.23], [-3.36, 8.13, 26.27], [3.35, 7.28, 26.27], [0.48, 1.44, 26.23], [1.44, 8.19, 26.23], [0.46, 6.32, 26.19], [1.46, 3.32, 26.19], [-3.86, 9.63, 25.23]], "relaxed_positions_A": [[-3.85, 7.71, 7.13], [-1.92, 5.77, 6.92], [-1.93, 5.78, 9.66], [-3.86, 7.71, 9.76], [-3.85, 7.71, 12.45], [-1.93, 5.78, 12.45], [-1.93, 5.78, 15.18], [-3.85, 7.71, 15.18], [-3.85, 7.71, 17.9], [-1.93, 5.78, 17.9], [-1.9, 5.76, 20.62], [-3.83, 7.69, 20.63], [-4.0, 3.79, 23.26], [-1.85, 5.77, 23.32], [-3.85, 11.56, 7.13], [-1.92, 9.63, 6.92], [-1.93, 9.64, 9.66], [3.85, 7.71, 9.76], [-3.85, 11.56, 12.45], [-1.93, 9.64, 12.45], [-1.93, 9.64, 15.18], [-3.85, 11.56, 15.18], [-3.85, 11.56, 17.9], [-1.93, 9.64, 17.9], [-1.98, 9.64, 20.66], [-0.01, 0.03, 20.62], [-3.75, 7.65, 23.44], [-2.02, 9.68, 23.38], [0.01, 3.85, 7.13], [-5.78, 5.77, 6.92], [-5.78, 5.78, 9.66], [-0.0, 3.85, 9.76], [0.0, 3.85, 12.45], [-5.78, 5.78, 12.45], [-5.78, 5.78, 15.18], [0.0, 3.85, 15.18], [0.0, 3.85, 17.9], [-5.78, 5.78, 17.9], [-5.78, 5.8, 20.61], [0.02, 3.86, 20.68], [-0.07, 0.09, 23.35], [-5.74, 5.77, 23.35], [0.01, 7.71, 7.13], [1.93, 5.77, 6.92], [1.93, 5.78, 9.66], [-0.0, 7.71, 9.76], [0.0, 7.71, 12.45], [1.93, 5.78, 12.45], [1.93, 5.78, 15.18], [0.0, 7.71, 15.18], [0.0, 7.71, 17.9], [1.93, 5.78, 17.9], [1.98, 5.76, 20.65], [0.0, 7.71, 20.61], [0.21, 3.89, 23.49], [2.01, 5.77, 23.38], [-3.85, 3.85, 7.13], [-1.92, 1.92, 6.92], [-1.93, 1.93, 9.66], [-3.86, 3.85, 9.76], [-3.85, 3.85, 12.45], [-1.93, 1.93, 12.45], [-1.93, 1.93, 15.18], [-3.85, 3.85, 15.18], [-3.85, 3.85, 17.9], [-1.93, 1.93, 17.9], [-1.92, 1.95, 20.62], [-3.87, 3.85, 20.61], [0.01, 7.68, 23.24], [-2.0, 1.92, 23.32], [-0.7, 4.37, 36.13], [-3.48, 3.45, 36.13], [-2.57, 5.36, 36.1], [-1.61, 2.46, 36.1], [1.33, 8.26, 36.06], [0.26, 1.48, 36.06], [-4.98, 2.95, 35.1], [-1.59, 2.41, 34.13], [-2.59, 5.41, 34.13], [-1.61, 7.28, 34.09], [-4.5, 6.32, 34.09], [-5.48, 4.45, 34.06], [-0.63, 9.15, 34.06], [-2.09, 3.91, 33.09], [1.23, 8.23, 32.13], [0.37, 1.52, 32.13], [-0.65, 9.21, 32.09], [-5.47, 4.39, 32.09], [-0.59, 4.41, 32.05], [-3.59, 3.41, 32.05], [-1.13, 1.02, 31.09], [-5.44, 4.32, 30.1], [-0.69, 9.3, 30.11], [-3.56, 3.42, 30.09], [-0.62, 4.42, 30.08], [-1.63, 2.55, 30.1], [-2.56, 5.27, 30.08], [-5.94, 5.85, 29.13], [-0.63, 4.43, 28.07], [-3.54, 3.41, 28.09], [-2.55, 5.23, 28.1], [-1.64, 2.63, 28.14], [1.36, 8.31, 28.16], [-1.69, 7.23, 28.15], [-4.99, 2.87, 27.0], [-1.57, 2.37, 26.22], [-2.62, 5.47, 26.19], [-1.58, 7.27, 26.18], [-4.73, 6.2, 26.13], [-5.51, 4.43, 26.16], [-0.62, 8.99, 26.14], [-2.03, 3.93, 25.21], [-2.63, 10.15, 36.13], [2.3, 5.37, 36.13], [3.21, 7.28, 36.1], [-3.54, 8.25, 36.1], [-4.45, 6.34, 36.06], [-1.67, 7.26, 36.06], [0.8, 4.87, 35.1], [-3.52, 8.19, 34.13], [3.19, 7.34, 34.13], [0.32, 1.5, 34.09], [1.28, 8.25, 34.09], [0.3, 6.37, 34.06], [1.3, 3.37, 34.06], [-4.02, 9.69, 33.09], [-4.56, 6.3, 32.13], [-1.56, 7.3, 32.13], [1.28, 3.43, 32.09], [0.32, 6.32, 32.09], [-2.52, 10.19, 32.05], [2.19, 5.34, 32.05], [-3.06, 6.8, 31.09], [0.36, 6.25, 30.11], [1.25, 3.53, 30.1], [2.33, 5.39, 30.03], [-2.67, 10.14, 30.04], [-3.56, 8.29, 30.05], [3.23, 7.23, 30.05], [-0.17, 7.77, 29.13], [-2.72, 10.06, 28.0], [2.37, 5.47, 27.97], [3.15, 7.37, 27.99], [-3.49, 8.17, 27.99], [-4.48, 6.41, 28.06], [0.26, 1.47, 28.12], [0.79, 4.98, 26.95], [-3.56, 7.88, 25.64], [3.28, 7.63, 25.77], [0.51, 1.63, 26.21], [1.27, 8.3, 26.2], [0.31, 6.56, 26.05], [1.23, 3.44, 25.98], [-4.01, 9.69, 25.49]], "largest_force_eV_per_A": 0.052}, "run_times": ["structure search with the learned potential PET-MAD and D3 (154 atoms): 255 s on 16 vCPUs (AMD EPYC).", "r²SCAN+rVV10 potentials and edges of a bulk crystal in our DFT code (2 atoms): 5 s on 16 vCPUs (AMD EPYC).", "HSE06 band edges of a bulk crystal in our DFT code (2 atoms): 6 s on 16 vCPUs (AMD EPYC).", "r²SCAN+rVV10 relaxation of a slab in our DFT code, 8 runs (70 to 154 atoms): 94 to 4,254 s each on 16 vCPUs (AMD EPYC, Intel Xeon).", "r²SCAN+rVV10 single point of a slab in our DFT code, 2 runs (154 atoms): 479 to 1,426 s each on 60 vCPUs (AMD EPYC, Intel Xeon).", "r²SCAN+rVV10 single point of a slab in our DFT code, 3 runs (70 to 84 atoms): 85 to 587 s each on 16 vCPUs (AMD EPYC)."]}